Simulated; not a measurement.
{"reaction": "W(OH)2F4 + H2O → W(OH)3F3 + HF", "what": "Protolysis in the gas: the OH of H2O takes the place of F on W, and that leaves with its H.", "about": "One reaction of two uncharged molecules in the gas. The first is a precursor for atomic layer or chemical vapour deposition, a fragment of one or the product of its earlier exchanges, and the other a co-reactant, etchant, by-product or radical that it may meet. Such reactions run where doses overlap, and are only analogues of those on a surface. The reaction was listed by rule, so the same pair may react faster in another way, and its molecules may never have been made. Each is taken as a monomer, though some, such as BH3 and many of Al's, dimerise. Formulas show which atoms are joined, and no multiple bonds.", "method": {"program": "PySCF 2.15.1, in Gaussian basis sets with density fitting. Elements beyond Kr have scalar-relativistic core potentials, and lighter ones no relativity.", "search": "The learned potential OrbMol-v2 searched each molecule's shapes, conformers and spins. It sought the path from random guesses with the bonds half made, and by drawing the free molecules together, and followed each saddle down on both sides. Isomers of one complex are taken to interconvert freely.", "structures": "The lowest few forms of each molecule and the lowest path's saddles were relaxed in ωB97X-D3(BJ), in def2-TZVP with def2-SVP on C and H. So were that path's intermediates, and the reactants' complex and the deepest one where the potential binds them by over 34 kJ/mol, in one whole spin. That functional also gave the harmonic vibrations (by finite differences), the dipoles, the Mayer bond orders and the Hirshfeld charges, whose free atoms are spherical, spin-restricted Hartree–Fock ones.", "energies": "Single points on those structures in def2-TZVPD, with no counterpoise correction. ωB97M-V is the main method, and each molecule has the spin that is lowest in it. Open shells are unrestricted, and so is a singlet saddle, pair's complex or molecule with a partly filled d shell, where ωB97X-D3(BJ) finds that lower. Those states were tested for stability only in that functional, from which the others start. The d⁰ molecules of Cr, Ru and Os were tested too, unless a doubt says otherwise, but are taken as open shells only where all four functionals prefer that by 8 kJ/mol or more, since exact exchange favours it. Other singlet molecules are restricted and untested. r²SCAN has no exact exchange, and usually puts barriers too low. Spin–orbit coupling is left out, but for the levels of free O, OH and halogen atoms, which are from separate first-order PBE0 runs in our DFT code.", "CCSD(T)": "On restricted Hartree–Fock orbitals with a frozen core, in def2-TZVPP, plus MP2's change on going to def2-QZVPP. It isn't extrapolated to a complete basis. Transition metals' outer s and p shells, and the d shells of Ga to Br and In to I, are correlated in these valence bases with no counterpoise correction, which overbinds their saddles and complexes (by up to 26 kJ/mol, or 39%, in a few tests in MP2).", "thermal_terms": "Ideal gases at 1 bar, of rigid rotors with unscaled harmonic vibrations, each in one conformer. The entropy of modes under about 100 cm⁻¹ is damped by Grimme's formula. All the methods share these terms.", "rates": "Transition-state theory from the free reactants over each saddle, with Eckart's tunnelling. That is in series with their meeting, as hard spheres 5 Å across, and with the products' parting, by detailed balance with such a meeting (or for a single product, with its falling apart at kT/h). They're forward rates, in the limit of high pressure, with any complex in a steady state. An error of 10 kJ/mol changes one eightfold at 300 °C. The shared entropies' error can be tenfold too, and isn't in the spread."}, "known_errors": ["Against measurements on small molecules, ωB97M-V missed three of our five marks. Its reaction enthalpies are off by 7 kJ/mol on average (8%) in 27 cases with no transition metal, which passed, and by 20 (24%) in 14 with one, which missed. Its 16 rates of abstraction are off threefold on average, which passed. Its 12 other rates are off twentyfold, and their changes between like cases by 106%, which missed. The worst are its only two of transition metals: Ti(NMe2)4 with NH3 is ten million times too slow, for no known reason, and Fe(CO)4 with H2, which changes spin, 20,000 times too fast. Its 20 activation energies are off by 7 kJ/mol (42%), which missed. In that order CCSD(T), which lacks that Ti case, is off by 6%, 16%, elevenfold, eightfold and 21%. Four more cases have no calculated rate. Nearly all the rates are of silanes and germanes, and none is of Mo, W, Ru, Rh or Ir, nor of an exchange between centres, a silylation, an addition to an oxo or a transfer of O.", "In 47 random cases with a rate, most of them small, a separate search from other random starts gave one over ten times higher in 1 (2%), by 300,000 times, and over ten times lower in 2.", "DFT refines only the potential's lowest saddle for a stage, unless that fails. "], "molecules": {"W(OH)2F4": {"spin": "singlet", "reacting_bonds": ["W–F 1.86 Å, order 1.01"], "charges_e": ["W +0.93"], "dipole_D": 3.25, "symmetry_number": 1}, "H2O": {"spin": "singlet", "reacting_bonds": ["H–O 0.96 Å, order 1.00"], "dipole_D": 2.05, "symmetry_number": 2}, "W(OH)3F3": {"spin": "singlet", "reacting_bonds": ["W–O 1.86 Å, order 1.24"], "charges_e": ["W +0.91"], "dipole_D": 2.27, "symmetry_number": 3}, "HF": {"spin": "singlet", "reacting_bonds": ["H–F 0.93 Å, order 0.97"], "dipole_D": 1.9, "symmetry_number": 1}}, "reaction_enthalpy_at_298_K_kJ_mol": {"ωB97M-V": 21.8, "PW6B95-D3(BJ)": 20.5, "PBE0-D3(BJ)": 19.7, "r²SCAN-D4": 24.7, "CCSD(T)": 15.5, "range": "9.2 kJ/mol, 45% of their mean size", "signs": "agree"}, "of_which_zero_point_kJ_mol": -0.2, "reaction_entropy_at_298_K_J_mol_K": -25.0, "ωB97M-V_reaction_free_energy_at_1_bar_kJ_mol": {"100 °C": 31.1, "200 °C": 33.3, "300 °C": 35.4, "400 °C": 37.3}, "paths": [{"whole_spin": "singlet", "tries": 312, "path": "The lowest found. A lower one may exist.", "stages": [{"saddle_between": "the reactants' complex and the products' complex, by descents in DFT", "imaginary_mode_cm-1": "423i", "enthalpy_over_the_free_reactants_at_298_K_kJ_mol": {"ωB97M-V": 50.2, "PW6B95-D3(BJ)": 52.7, "PBE0-D3(BJ)": 49.8, "r²SCAN-D4": 40.1, "CCSD(T)": 43.8, "range": "12.6 kJ/mol, 27% of their mean size", "signs": "agree"}, "of_which_zero_point_kJ_mol": 10.9, "entropy_at_298_K_J_mol_K": -183.2, "parting": ["W–F 2.23 Å, order 0.42", "H–O 1.28 Å, order 0.35"], "forming": ["W–O 2.04 Å, order 0.79", "H–F 1.08 Å, order 0.59"], "charge_on_the_first_reactants_atoms_e": -0.08, "structure_Å": "W 0.00 0.00 0.00; F -0.72 -1.67 -0.32; F 1.56 -1.22 1.02; F -0.55 -0.19 1.79; F 1.14 1.33 0.59; O -1.63 0.99 0.06; H -2.03 0.94 0.94; O -0.21 0.73 -1.73; H -0.99 1.29 -1.82; O 1.58 -0.69 -1.09; H 1.96 -0.12 -1.76; H 2.00 -1.13 0.04"}], "lowest_complexes_found": [{"what": "the reactants' complex", "enthalpy_over_the_free_reactants_at_298_K_kJ_mol": {"ωB97M-V": -44.0, "PW6B95-D3(BJ)": -42.4, "PBE0-D3(BJ)": -46.8, "r²SCAN-D4": -47.5, "range": "5.1 kJ/mol, 11% of their mean size", "signs": "agree"}, "entropy_at_298_K_J_mol_K": -142.0, "parting": ["W–F 1.90 Å, order 0.90", "H–O 0.97 Å, order 0.97"], "forming": ["W–O 3.76 Å, order 0.03", "H–F 2.13 Å, order 0.02"], "other_bonds_between_the_two": ["H–O 1.63 Å, order 0.15"], "charge_on_the_first_reactants_atoms_e": -0.13}]}], "rates": {"°C": [100, 200, 300, 400], "log10_rate_constant_cm3_per_molecule_and_s": {"ωB97M-V": [-23.0, -21.3, -20.2, -19.5], "PW6B95-D3(BJ)": [-23.3, -21.6, -20.5, -19.6], "PBE0-D3(BJ)": [-22.9, -21.3, -20.2, -19.4], "r²SCAN-D4": [-21.5, -20.2, -19.3, -18.7], "CCSD(T)": [-22.1, -20.6, -19.6, -19.0], "range": [1.8, 1.4, 1.2, 0.9]}, "ωB97M-V_log10_chance_per_collision": [-13.7, -12.1, -11.1, -10.3], "ωB97M-V_limited_at_300_°C_by": "a saddle", "ωB97M-V_tunnelling_factor_at_the_highest_saddle": [1.1, 1.1, 1.1, 1.0]}, "run_times": ["search over shapes, conformers and spins, with the learned potential OrbMol-v2, 4 runs (2 to 10 atoms): 12 to 45 s each on 4 vCPUs (AMD EPYC, Intel Xeon).", "ωB97X-D3(BJ) relaxations and vibrations, and single points in four functionals, in PySCF, 2 runs (9 to 10 atoms): 1,074 to 1,652 s each on 8 vCPUs (AMD EPYC, Intel Xeon).", "ωB97X-D3(BJ) relaxations and vibrations, and single points in four functionals, in PySCF, 2 runs (2 to 3 atoms): 10 to 18 s each on 4 vCPUs (AMD EPYC).", "search for a reaction's path, with the learned potential OrbMol-v2, 2 runs (12 atoms): 282 to 524 s each on 16 vCPUs (AMD EPYC, Intel Xeon).", "ωB97X-D3(BJ) saddle search and vibrations, and single points in four functionals, in PySCF (12 atoms): 1,547 s on 8 vCPUs (AMD EPYC).", "ωB97X-D3(BJ) relaxation of a complex, its vibrations, and single points in four functionals, in PySCF (12 atoms): 852 s on 8 vCPUs (AMD EPYC).", "CCSD(T) in a triple-zeta basis, and MP2 in that and a quadruple-zeta one, in PySCF, 3 runs (9 to 12 atoms): 1,638 to 3,337 s each on 16 vCPUs (AMD EPYC, Intel Xeon).", "CCSD(T) in a triple-zeta basis, and MP2 in that and a quadruple-zeta one, in PySCF, 2 runs (2 to 3 atoms): 4 to 5 s each on 4 vCPUs (AMD EPYC)."]}